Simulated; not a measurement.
{"formula": "AgAl5Se8", "space_group": "C2", "property": "effective masses", "method": {"name": "r²SCAN without spin–orbit coupling or phonons, as the bare bands' conductivity masses, averaged over each edge's carriers at 300 K", "program": "The DFT code and BoltzTraP2 26.3.1", "known_error": "In our tests against HSE06 with spin–orbit coupling, r²SCAN's mean masses were 8% off for the electrons of 12 semiconductors and 13% off for the holes of nine, which were mostly too light."}, "notes": ["A carrier's mass is the harmonic mean over directions.", "The distance to the next band is the least at one k-point, among the states within 0.1 eV of the edge.", "The remaining notes are on the crystal's structure and ground state.", "r²SCAN puts Cu's and Ag's filled d levels too high, so such a compound's gap is typically 0.6 to 1.1 eV too narrow, and can close."], "values": {"electron_mass_mₑ": 0.26, "electron_masses_by_direction_mₑ": {"along c": 0.17, "along b": 0.35, "along a": 0.37}, "electron_density_of_states_mass_mₑ": 0.27, "effective_density_of_conduction_states_at_300_K_per_cm3": 3.5e+18, "conduction_bottom_at": "Γ", "distance_to_the_next_conduction_band_eV": 0.35, "hole_mass_mₑ": 1.5, "hole_masses_by_direction_mₑ": {"at 12° from the normal to the bc plane": 0.92, "at 12° from c": 1.8, "along b": 3.1}, "hole_density_of_states_mass_mₑ": 2.0, "effective_density_of_valence_states_at_300_K_per_cm3": 6.9e+19, "valence_top_at": "Γ", "distance_to_the_next_valence_band_eV": 0.09}, "structure": {"cell": {"a": 7.947, "b": 10.951, "c": 7.997, "beta": 90.53}, "sites": [["Ag", "2a", 0, 0, 0], ["Al", "2a", 0, 0.4781, 0], ["Al", "2b", 0, 0.01, 0.5], ["Al", "2b", 0, 0.492, 0.5], ["Al", "4c", 0.2365, 0.2435, 0.2487], ["Se", "4c", 0.0048, 0.6182, 0.7517], ["Se", "4c", 0.018, 0.1365, 0.7348], ["Se", "4c", 0.241, 0.3534, 0.9953], ["Se", "4c", 0.2431, 0.8702, 0.4977]], "relaxed_in": "r²SCAN", "starting_structure": "a guess, made by putting other elements into another crystal's structure, and relaxing or resizing it with learned potentials"}, "ground_state": {"method": "r²SCAN", "program": "dft", "energy_above_hull_meV_per_atom": 9, "magnetic_order": "none"}, "run_times": {"this_property": ["r²SCAN single point with band energies, 6 runs (14 atoms, 30 k-points): from 11 s (bands at 48 k-points) to 53 s (bands at 320 k-points) on 16 vCPUs (AMD EPYC), summing to 3.6 min.", "BoltzTraP2, band interpolation and Boltzmann transport (14 atoms, 5 bands, 820 irreducible k-points): 28 s on 4 vCPUs (AMD EPYC).", "Together these used 60 vCPU-minutes."]}}